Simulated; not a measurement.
{"formula": "Zr2Rh3Cu", "space_group": "P-3m1", "property": "Bader charges", "method": {"name": "r²SCAN, with Bader's analysis of the density", "program": "our DFT code", "known_error": "In our tests on over 100 crystals, our DFT code's and VASP's mean charges of an element differed by 0.01 e in the median, and by about 0.3 e at most, in perchlorates, where our DFT code's match a calculation with all the electrons."}, "notes": ["Sites are numbered by element in the order of the structure's list, and are given only where an element's atoms differ by 0.05 e or more.", "A Bader charge is not an oxidation state: in a salt it's usually smaller, and in an alloy it also counts how the atoms share the space.", "Our own script averages the atoms' charges, and gives any maximum of the density on a bond between two like atoms of a non-metal or metalloid to those atoms.", "Electrons between the atoms, as in an electride, count as an atom's unless the density has a maximum there."], "values": {"mean_charges_e": {"Zr": 1.69, "Rh": -1.09, "Cu": -0.12}, "charges_of_unlike_sites_e": {"Rh1": -1.01, "Rh2": -1.13}, "mean_basin_volumes_Å3": {"Zr": 12.4, "Rh": 19.1, "Cu": 13.2}}, "structure": {"cell": {"a": 4.499, "c": 5.426}, "sites": [["Zr", "2d", "1/3", "2/3", 0.2007], ["Rh", "1a", 0, 0, 0], ["Rh", "2d", "1/3", "2/3", 0.6933], ["Cu", "1b", 0, 0, 0.5]], "relaxed_in": "r²SCAN", "starting_structure": "a guess, made by putting other elements into another crystal's structure, and relaxing or resizing it with learned potentials"}, "ground_state": {"method": "r²SCAN", "program": "our DFT code", "energy_above_hull_meV_per_atom": 0, "magnetic_order": "none"}, "run_times": {"this_property": ["Our DFT code, r²SCAN single point with Bader charges (6 atoms, 972 k-points): 18 s on 4 vCPUs (AMD EPYC)."]}}